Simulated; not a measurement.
{"subject": "Diffusion of Al along the coincidence interface of Cu(001) with TiN(001)", "series": ["Solutes and the host's own atoms diffusing along the coincidence interface of Cu(001) with TiN(001), in which the moving element changes", "Diffusion of Al along interfaces of Cu (fcc), in which the liner or cap changes"], "method": "Plane-wave PAW r²SCAN, at a cutoff of 510 eV, with no spin–orbit coupling, zero-point energy, tunnelling or entropy. The periodic cell has 177 sites and one defect, 9.1 Å from its images. Its size is fixed, as are the atoms at its second interface, 15.0 Å away through the Cu and 8.7 Å on the other side. The perfect crystal's cell has 108 sites, and meshes that are about as dense. A learned potential proposed the defect's forms and the hops between them, some of several atoms at once, from 4.5 Å into the Cu, where heights are negative, to 1.0 Å beyond the interface. The guest wasn't tried on the sites of the TiN or inside that, where it may lie lower. An optimiser of ours then relaxed on r²SCAN's forces the forms that might be lowest, and the forms and saddles of the lowest routes, aiming at 0.03 eV/Å, on 5 k-points and with a Gaussian smearing of 0.25 eV. Those runs had no spin. It passed by those of the host's hops that the potential, corrected by the case's DFT results, put about 0.3 eV or more under their route's top. Hops in which atoms pass from site to site in a ring round the cell were left out. Each relaxed hop was traced from end to end, in steps that move no atom by more than about 1 Å, so a short one may have no points but its ends and its top. No frequencies were calculated. Each energy is a single point on 30 k-points, with a search for lower electronic states, extrapolated from a smearing of 0.15 eV. There the program solves a few k-points and interpolates to the rest, and the search's trials take a coarser mesh. The other methods are such single points on r²SCAN's deciding structures, on 30 k-points, scaled to their own volume of Cu: PBEsol (480 eV, lengths × 0.9964) and RPBE (480 eV, lengths × 1.0269). Lengths, charges and moments are r²SCAN's. A route is a chain of hops that carries Al on without end, at least partly along the named direction, and its migration barrier is its highest point over that defect's lowest form. A guest and its vacancy or extra atom travel together, within about half the cell's width, so routes on which they part are left out. Each activation energy counts from the lowest state in its own cell, so where the interface binds the mover it can have a higher one than the crystal and still carry more. An activation energy adds the cost of forming that defect from the lowest state of Al in the same cell, with the host's atoms taken from or given to the perfect crystal.", "known_errors": "In random cases without a gap, a second search, twice as hard and on another potential, changed the easiest direction's value by 0.03 eV on average (2% of the mean value), and by over 0.1 eV in 4 of 32, and the other direction's by 0.02 eV on average (1% of the mean value), and by over 0.1 eV in 3 of 32. In tests, mostly of metals' grain boundaries, a new search in a cell of about twice the area changed the easiest direction's value by 0.15 eV on average (8% of the mean value), and by over 0.1 eV in 7 of 12, and the other direction's by 0.13 eV on average (6% of the mean value), and by over 0.1 eV in 3 of 11. One ordered boundary or interface at 0 K isn't a real one, which is more disordered and has many routes.", "lab_check": "This sort missed its lab check, of activation energies along wires' interfaces. Differences between liners or caps were off by 0.39 eV, or 128% of their measured size. Real liners and caps are often amorphous, and ours are crystals.", "clean_interface": {"method": "r²SCAN", "surface_cells_of_wire_and_partner": [13, 9], "angle_between_their_shortest_lattice_vectors_deg": 33.7, "wire_strain_percent": 0, "partner_principal_strains_percent": [1.5, 1.5], "wire_thickness_A": 15.0, "partner_thickness_A": 8.6, "wire_atoms_in_a_full_layer": 13, "wire_atoms_added_at_the_interface": 1, "wires_outer_layers": [{"atoms": 14, "spacing_from_the_partners_first_layer_A": 2.32}], "pairs_across_the_interface": {"Cu-N": {"shortest_A": 1.99, "within_2.44_A": {"pairs_per_nm2": 7.2, "mean_A": 2.01}}, "Cu-Ti": {"shortest_A": 2.67, "within_3.5_A": {"pairs_per_nm2": 45.7, "mean_A": 2.96}}}, "work_of_separation_J_m2": 1.44, "parted_face": "The faces keep the interface's own arrangement or number of atoms, so they aren't both perfect.", "work_of_adhesion_against_a_perfect_face_J_m2": 1.32, "work_of_parting_one_layer_within_the_wire_J_m2": 2.85, "found_by": "learned potentials' searches over translations and the number of the wire's atoms, with the lowest forms relaxed in r²SCAN. The orientation and termination were chosen, and the interface was kept sharp."}, "in_the_perfect_crystal": [{"defect": "Al on a site", "searched": {"PET-MAD": {"starts": 5, "forms": 1}, "r²SCAN": {"forms": 1}}, "forms": [{"form": "A", "Al": {"neighbours_A": {"Cu": [2.54, 2.54, 2.54, 2.54, 2.54, 2.54, 2.54, 2.55, 2.55, 2.55, 2.55, 2.55]}, "next_atom_beyond_those_A": 3.58, "Voronoi_volume_A3": 11.7, "from_the_nearest_Cu_site_A": 0.0, "Bader_charge_e": 1.75}, "over_the_lowest_form_eV": {"r²SCAN": 0.0}}], "lowest_form_over_the_lowest_state_of_Al_here_eV": {"r²SCAN": 0.0, "PBEsol": 0.0, "RPBE": 0.0}}, {"defect": "Al in place of Cu, with one Cu vacancy", "searched": {"PET-MAD": {"starts": 20, "forms": 8, "paths": 22}, "r²SCAN": {"forms": 8, "paths": 2, "further_tops_looked_at": 5}}, "forms": [{"form": "A", "Al": {"neighbours_A": {"Cu": [2.51, 2.51, 2.51, 2.51, 2.53, 2.53, 2.57, 2.57, 2.57, 2.57, 2.6]}, "next_atom_beyond_those_A": 3.5, "Voronoi_volume_A3": 12.6, "from_the_nearest_Cu_site_A": 0.07, "Bader_charge_e": 1.7}, "emptiest_Cu_site_before_it_was_emptied": {"neighbours_A": {"Cu": [2.53, 2.53, 2.53, 2.53, 2.53, 2.53, 2.53, 2.53, 2.53, 2.53, 2.53, 2.53]}, "next_atom_beyond_those_A": 3.58, "Voronoi_volume_A3": 11.4}, "nearest_atom_to_that_site_now_A": 2.46, "Al_to_that_A": 2.46, "over_the_lowest_form_eV": {"r²SCAN": 0.0}}, {"form": "B", "Al": {"neighbours_A": {"Cu": [2.54, 2.54, 2.54, 2.54, 2.54, 2.54, 2.54, 2.54, 2.55, 2.55, 2.55, 2.55]}, "next_atom_beyond_those_A": 3.58, "Voronoi_volume_A3": 11.6, "from_the_nearest_Cu_site_A": 0.02, "Bader_charge_e": 1.77}, "emptiest_Cu_site_before_it_was_emptied": {"neighbours_A": {"Cu": [2.53, 2.53, 2.53, 2.53, 2.53, 2.53, 2.53, 2.53, 2.53, 2.53, 2.53, 2.53]}, "next_atom_beyond_those_A": 3.58, "Voronoi_volume_A3": 11.4}, "nearest_atom_to_that_site_now_A": 2.49, "Al_to_that_A": 3.56, "over_the_lowest_form_eV": {"r²SCAN": 0.02}}], "lowest_form_over_the_lowest_state_of_Al_here_eV": {"r²SCAN": 1.13, "PBEsol": 1.2, "RPBE": 0.99}, "main_hops": [{"hop": 1, "between_forms": ["A", "A"], "atoms_that_move_A": [["Al", 2.38]], "Al_at_the_top": {"neighbours_A": {"Cu": [2.35, 2.35, 2.35, 2.35, 2.73, 2.73, 2.73, 2.73]}, "next_atom_beyond_those_A": 3.31, "Voronoi_volume_A3": 14.5, "Bader_charge_e": 1.72}, "top_over_its_two_ends_eV": {"r²SCAN": [0.68, 0.68]}, "top_over_the_lowest_form_eV": {"r²SCAN": 0.68}}, {"hop": 2, "between_forms": ["A", "B"], "atoms_that_move_A": [["Cu", 2.46]], "Cu_at_the_top": {"neighbours_A": {"Cu": [2.33, 2.34, 2.35, 2.35, 2.7, 2.72, 2.74], "Al": [2.7]}, "next_atom_beyond_those_A": 3.29, "Voronoi_volume_A3": 14.4, "Bader_charge_e": 0.02}, "top_over_its_two_ends_eV": {"r²SCAN": [0.76, 0.74]}, "top_over_the_lowest_form_eV": {"r²SCAN": 0.76}}], "lowest_route_in_any_direction": {"hops_in_a_repeat": 7, "repeat_A": 2.53, "highest_hop": 2, "migration_barrier_eV": {"r²SCAN": 0.76, "PBEsol": 0.78, "RPBE": 0.65}}}, {"defect": "Al as an interstitial, or on a site beside an interstitial Cu atom", "not_calculated": "The learned potential put this defect's forms, and any routes that it found, over 1 eV above another's."}], "at_the_interface": [{"defect": "Al on a site", "searched": {"PET-MAD": {"starts": 30, "forms": 14}, "r²SCAN": {"forms": 5}}, "forms": [{"form": "A", "Al": {"height_A": -2.58, "neighbours_A": {"Cu": [2.48, 2.51, 2.54, 2.61, 2.65, 2.66, 2.7, 2.71, 2.74, 2.78, 2.81, 3.04, 3.09, 3.11]}, "next_atom_beyond_those_A": 3.46, "Voronoi_volume_A3": 13.6, "from_the_nearest_Cu_site_A": 0.07, "Bader_charge_e": 1.58}, "over_the_lowest_form_eV": {"r²SCAN": 0.0}}, {"form": "B", "Al": {"height_A": -0.87, "neighbours_A": {"N": [1.98]}, "next_atom_beyond_those_A": 2.42, "Voronoi_volume_A3": 12.8, "from_the_nearest_Cu_site_A": 0.06, "Bader_charge_e": 1.82}, "over_the_lowest_form_eV": {"r²SCAN": 0.06}}], "lowest_form_over_the_lowest_state_of_Al_here_eV": {"r²SCAN": 0.0, "PBEsol": 0.0, "RPBE": 0.0}}, {"defect": "Al in place of Cu, with one Cu vacancy", "searched": {"PET-MAD": {"starts": 292, "forms": 243, "paths": 417}, "r²SCAN": {"forms": 32, "paths": 17, "further_tops_looked_at": 9}}, "forms": [{"form": "A", "Al": {"height_A": -2.56, "neighbours_A": {"Cu": [2.51, 2.54, 2.56, 2.6, 2.6, 2.68, 2.7, 2.72, 2.77, 2.78, 2.88, 2.95, 3.03, 3.15]}, "next_atom_beyond_those_A": 3.5, "Voronoi_volume_A3": 13.7, "from_the_nearest_Cu_site_A": 0.08, "Bader_charge_e": 1.54}, "emptiest_Cu_site_before_it_was_emptied": {"height_A": -1.56, "neighbours_A": {"Cu": [2.34, 2.36, 2.4, 2.42, 2.43, 2.45, 2.57, 2.57, 2.81], "Ti": [2.69]}, "next_atom_beyond_those_A": 3.22, "Voronoi_volume_A3": 11.8}, "nearest_atom_to_that_site_now_A": 2.01, "Al_to_that_A": 4.12, "over_the_lowest_form_eV": {"r²SCAN": 0.0}}, {"form": "B", "Al": {"height_A": -2.69, "neighbours_A": {"Cu": [2.53, 2.55, 2.56, 2.59, 2.59, 2.63, 2.65, 2.69, 2.7, 2.73, 2.82, 2.84]}, "next_atom_beyond_those_A": 3.38, "Voronoi_volume_A3": 13.4, "from_the_nearest_Cu_site_A": 0.08, "Bader_charge_e": 1.58}, "emptiest_Cu_site_before_it_was_emptied": {"height_A": -1.44, "neighbours_A": {"Cu": [2.35, 2.36, 2.41, 2.51, 2.51, 2.59, 2.61, 2.69, 2.81], "Ti": [2.67]}, "next_atom_beyond_those_A": 3.06, "Voronoi_volume_A3": 12.7}, "nearest_atom_to_that_site_now_A": 1.62, "Al_to_that_A": 2.6, "host_atoms_well_off_their_sites": 1, "over_the_lowest_form_eV": {"r²SCAN": 0.01}}, {"form": "C", "Al": {"height_A": -2.61, "neighbours_A": {"Cu": [2.49, 2.49, 2.54, 2.63, 2.66, 2.66, 2.67, 2.71, 2.75, 2.77, 2.91, 2.94, 3.04]}, "next_atom_beyond_those_A": 3.17, "Voronoi_volume_A3": 13.6, "from_the_nearest_Cu_site_A": 0.03, "Bader_charge_e": 1.57}, "emptiest_Cu_site_before_it_was_emptied": {"height_A": -1.56, "neighbours_A": {"Cu": [2.34, 2.36, 2.4, 2.42, 2.43, 2.45, 2.57, 2.57, 2.81], "Ti": [2.69]}, "next_atom_beyond_those_A": 3.22, "Voronoi_volume_A3": 11.8}, "nearest_atom_to_that_site_now_A": 2.04, "Al_to_that_A": 4.54, "over_the_lowest_form_eV": {"r²SCAN": 0.03}}, {"form": "D", "Al": {"height_A": -2.9, "neighbours_A": {"Cu": [2.47, 2.49, 2.5, 2.52, 2.55, 2.59, 2.61, 2.66, 2.67, 2.68, 2.76]}, "next_atom_beyond_those_A": 3.34, "Voronoi_volume_A3": 13.0, "from_the_nearest_Cu_site_A": 0.15, "Bader_charge_e": 1.64}, "emptiest_Cu_site_before_it_was_emptied": {"height_A": -1.39, "neighbours_A": {"Cu": [2.44, 2.44, 2.45, 2.47, 2.48, 2.48, 2.56, 2.61, 2.87], "Ti": [2.76], "N": [2.86]}, "next_atom_beyond_those_A": 3.27, "Voronoi_volume_A3": 12.6}, "nearest_atom_to_that_site_now_A": 1.33, "Al_to_that_A": 4.27, "host_atoms_well_off_their_sites": 1, "over_the_lowest_form_eV": {"r²SCAN": 0.27}}, {"form": "E", "Al": {"height_A": -0.8, "neighbours_A": {"N": [1.95]}, "next_atom_beyond_those_A": 2.38, "Voronoi_volume_A3": 12.9, "from_the_nearest_Cu_site_A": 0.16, "Bader_charge_e": 1.62}, "emptiest_Cu_site_before_it_was_emptied": {"height_A": -1.39, "neighbours_A": {"Cu": [2.44, 2.44, 2.45, 2.47, 2.48, 2.48, 2.56, 2.61, 2.87], "Ti": [2.76], "N": [2.86]}, "next_atom_beyond_those_A": 3.27, "Voronoi_volume_A3": 12.6}, "nearest_atom_to_that_site_now_A": 1.44, "Al_to_that_A": 4.35, "host_atoms_well_off_their_sites": 1, "over_the_lowest_form_eV": {"r²SCAN": 0.37}}, {"form": "F", "Al": {"height_A": -1.38, "neighbours_A": {"Cu": [2.44, 2.45, 2.48, 2.49, 2.53, 2.54, 2.54, 2.59], "N": [2.78], "Ti": [2.84]}, "next_atom_beyond_those_A": 3.09, "Voronoi_volume_A3": 12.9, "from_the_nearest_Cu_site_A": 0.16, "Bader_charge_e": 1.54}, "emptiest_Cu_site_before_it_was_emptied": {"height_A": -3.28, "neighbours_A": {"Cu": [2.36, 2.36, 2.45, 2.45, 2.48, 2.48, 2.53, 2.53, 2.64, 2.64, 2.96, 2.96]}, "next_atom_beyond_those_A": 3.42, "Voronoi_volume_A3": 11.7}, "nearest_atom_to_that_site_now_A": 1.97, "Al_to_that_A": 4.52, "over_the_lowest_form_eV": {"r²SCAN": 0.51}}, {"form": "G", "Al": {"height_A": -0.8, "neighbours_A": {"N": [1.96]}, "next_atom_beyond_those_A": 2.45, "Voronoi_volume_A3": 12.4, "from_the_nearest_Cu_site_A": 0.09, "Bader_charge_e": 1.65}, "emptiest_Cu_site_before_it_was_emptied": {"height_A": -0.84, "neighbours_A": {"N": [2.0]}, "next_atom_beyond_those_A": 2.42, "Voronoi_volume_A3": 12.7}, "nearest_atom_to_that_site_now_A": 2.02, "Al_to_that_A": 4.52, "over_the_lowest_form_eV": {"r²SCAN": 0.78}}], "lowest_form_over_the_lowest_state_of_Al_here_eV": {"r²SCAN": 0.31, "PBEsol": 0.29, "RPBE": 0.4}, "main_hops": [{"hop": 1, "between_forms": ["one that isn't listed", "one that isn't listed"], "atoms_that_move_A": [["Cu", 2.72], ["Cu", 1.24], ["Cu", 1.1]], "Cu_at_the_top": {"height_A": -1.21, "neighbours_A": {"Cu": [2.28, 2.29, 2.35, 2.45, 2.53, 2.85], "Ti": [2.6], "N": [2.78]}, "next_atom_beyond_those_A": 3.01, "Voronoi_volume_A3": 13.7, "Bader_charge_e": -0.14}, "top_over_the_lowest_form_eV": {"r²SCAN": 0.95}}, {"hop": 2, "between_forms": ["F", "D"], "atoms_that_move_A": [["Cu", 2.57], ["Al", 2.48], ["Cu", 1.53]], "Al_at_the_top": {"height_A": -2.03, "neighbours_A": {"Cu": [2.31, 2.39, 2.46, 2.49, 2.51, 2.53, 2.54, 2.71, 2.87]}, "next_atom_beyond_those_A": 2.99, "Voronoi_volume_A3": 12.8, "Bader_charge_e": 1.65}, "top_over_its_two_ends_eV": {"r²SCAN": [0.44, 0.69]}, "top_over_the_lowest_form_eV": {"r²SCAN": 0.96}}, {"hop": 3, "between_forms": ["one that isn't listed", "one that isn't listed"], "atoms_that_move_A": [["Cu", 2.16], ["Cu", 2.06], ["Cu", 1.01]], "Cu_at_the_top": {"height_A": -2.97, "neighbours_A": {"Cu": [2.39, 2.42, 2.43, 2.46, 2.5, 2.66, 2.68, 2.83], "Al": [2.69]}, "next_atom_beyond_those_A": 3.11, "Voronoi_volume_A3": 14.1, "Bader_charge_e": -0.02}, "top_over_the_lowest_form_eV": {"r²SCAN": 0.97}}, {"hop": 4, "between_forms": ["G", "E"], "atoms_that_move_A": [["Cu", 2.19], ["Cu", 1.16]], "Cu_at_the_top": {"height_A": -1.28, "neighbours_A": {"Cu": [2.33, 2.46, 2.53, 2.6, 2.65, 2.66, 2.9], "Ti": [2.62], "N": [2.88]}, "next_atom_beyond_those_A": 3.06, "Voronoi_volume_A3": 14.5, "Bader_charge_e": -0.08}, "top_over_its_two_ends_eV": {"r²SCAN": [0.21, 0.62]}, "top_over_the_lowest_form_eV": {"r²SCAN": 0.99}}], "lowest_route_along_[110]": {"highest_hop": 4, "migration_barrier_eV": {"r²SCAN": 0.99, "PBEsol": 1.08, "RPBE": 0.77}}, "lowest_route_along_[-110]": {"highest_hop": 4, "migration_barrier_eV": {"r²SCAN": 0.99, "PBEsol": 1.08, "RPBE": 0.77}}}, {"defect": "Al as an interstitial, or on a site beside an interstitial Cu atom", "searched": {"PET-MAD": {"starts": 251, "forms": 121, "paths": 941}, "r²SCAN": {"forms": 18, "paths": 10, "further_tops_looked_at": 14}}, "forms": [{"form": "A", "Al": {"height_A": -0.87, "neighbours_A": {"N": [1.98]}, "next_atom_beyond_those_A": 2.42, "Voronoi_volume_A3": 12.9, "from_the_nearest_Cu_site_A": 0.3, "Bader_charge_e": 1.84}, "Cu_atom_farthest_off_a_site": {"height_A": -1.46, "neighbours_A": {"Cu": [2.3, 2.3, 2.33, 2.33, 2.59, 2.59, 2.61, 2.62], "Ti": [2.6]}, "next_atom_beyond_those_A": 3.21, "Voronoi_volume_A3": 12.2, "from_the_nearest_Cu_site_A": 1.27}, "Al_to_that_A": 4.79, "host_atoms_well_off_their_sites": 3, "over_the_lowest_form_eV": {"r²SCAN": 0.0}}, {"form": "B", "Al": {"height_A": -2.73, "neighbours_A": {"Cu": [2.51, 2.54, 2.55, 2.6, 2.62, 2.65, 2.67, 2.7, 2.81, 2.85, 2.96, 2.97, 2.98, 3.24, 3.25]}, "next_atom_beyond_those_A": 3.6, "Voronoi_volume_A3": 13.6, "from_the_nearest_Cu_site_A": 0.14, "Bader_charge_e": 1.53}, "Cu_atom_farthest_off_a_site": {"height_A": -1.46, "neighbours_A": {"Cu": [2.3, 2.3, 2.33, 2.33, 2.56, 2.57, 2.61, 2.64], "Ti": [2.6]}, "next_atom_beyond_those_A": 3.24, "Voronoi_volume_A3": 12.1, "from_the_nearest_Cu_site_A": 1.28}, "Al_to_that_A": 3.24, "host_atoms_well_off_their_sites": 3, "over_the_lowest_form_eV": {"r²SCAN": 0.0}}, {"form": "C", "Al": {"height_A": -0.96, "neighbours_A": {"N": [2.09], "Cu": [2.4, 2.54, 2.57, 2.71, 2.71, 2.72, 2.75, 2.78]}, "next_atom_beyond_those_A": 2.88, "Voronoi_volume_A3": 13.0, "from_the_nearest_Cu_site_A": 0.19, "Bader_charge_e": 1.61}, "Cu_atom_farthest_off_a_site": {"height_A": -1.47, "neighbours_A": {"Cu": [2.29, 2.3, 2.32, 2.34, 2.57, 2.6, 2.66], "Al": [2.54], "Ti": [2.6]}, "next_atom_beyond_those_A": 3.22, "Voronoi_volume_A3": 12.1, "from_the_nearest_Cu_site_A": 1.27}, "Al_to_that_A": 2.54, "host_atoms_well_off_their_sites": 3, "over_the_lowest_form_eV": {"r²SCAN": 0.05}}, {"form": "D", "Al": {"height_A": -0.72, "neighbours_A": {"N": [1.92], "Cu": [2.29, 2.32, 2.46, 2.63]}, "next_atom_beyond_those_A": 2.67, "Voronoi_volume_A3": 12.0, "from_the_nearest_Cu_site_A": 0.47, "Bader_charge_e": 1.82}, "Cu_atom_farthest_off_a_site": {"height_A": -1.52, "neighbours_A": {"Cu": [2.2, 2.35, 2.38, 2.42, 2.42, 2.55, 2.79], "Al": [2.29], "Ti": [2.67]}, "next_atom_beyond_those_A": 3.2, "Voronoi_volume_A3": 11.5, "from_the_nearest_Cu_site_A": 1.13}, "Al_to_that_A": 2.29, "host_atoms_well_off_their_sites": 2, "over_the_lowest_form_eV": {"r²SCAN": 0.39}}, {"form": "E", "Al": {"height_A": -1.71, "neighbours_A": {"Cu": [2.2, 2.28, 2.35, 2.45, 2.46, 2.48, 2.54, 2.55]}, "next_atom_beyond_those_A": 2.86, "Voronoi_volume_A3": 11.6, "from_the_nearest_Cu_site_A": 1.01, "Bader_charge_e": 1.65}, "Cu_atom_farthest_off_a_site": {"height_A": -3.75, "neighbours_A": {"Al": [2.2], "Cu": [2.28, 2.32, 2.36, 2.38, 2.4, 2.5, 2.61, 2.72, 2.79]}, "next_atom_beyond_those_A": 2.94, "Voronoi_volume_A3": 11.0, "from_the_nearest_Cu_site_A": 1.2}, "Al_to_that_A": 2.2, "host_atoms_well_off_their_sites": 5, "over_the_lowest_form_eV": {"r²SCAN": 0.97}}], "lowest_form_over_the_lowest_state_of_Al_here_eV": {"r²SCAN": 0.47, "PBEsol": 0.45, "RPBE": 0.29}, "main_hops": [{"hop": 1, "between_forms": ["one that isn't listed", "one that isn't listed"], "atoms_that_move_A": [["Cu", 1.94], ["Al", 1.92], ["Cu", 1.09], ["Cu", 1.08]], "Al_at_the_top": {"height_A": -1.42, "neighbours_A": {"Cu": [2.32, 2.36, 2.36, 2.36, 2.57, 2.6, 2.7], "Ti": [2.77]}, "next_atom_beyond_those_A": 2.98, "Voronoi_volume_A3": 13.0, "Bader_charge_e": 1.5}, "top_over_the_lowest_form_eV": {"r²SCAN": 1.04}}, {"hop": 2, "between_forms": ["one that isn't listed", "one that isn't listed"], "atoms_that_move_A": [["Al", 2.26], ["Cu", 0.95], ["Cu", 0.93], ["Cu", 0.82]], "Al_at_the_top": {"height_A": -1.25, "neighbours_A": {"Cu": [2.31, 2.33, 2.37, 2.43, 2.5, 2.85, 2.88], "Ti": [2.71], "N": [2.72]}, "next_atom_beyond_those_A": 2.94, "Voronoi_volume_A3": 12.9, "Bader_charge_e": 1.46}, "top_over_the_lowest_form_eV": {"r²SCAN": 1.08}}, {"hop": 3, "between_forms": ["E", "one that isn't listed"], "atoms_that_move_A": [["Cu", 1.35], ["Cu", 1.24], ["Cu", 1.0], ["Cu", 0.87], ["Cu", 0.83]], "Cu_at_the_top": {"height_A": -0.9, "neighbours_A": {"N": [2.14], "Cu": [2.34, 2.46, 2.54, 2.56, 2.57], "Ti": [2.74]}, "next_atom_beyond_those_A": 2.82, "Voronoi_volume_A3": 12.8, "Bader_charge_e": 0.06}, "top_over_the_lowest_form_eV": {"r²SCAN": 1.1}}, {"hop": 4, "between_forms": ["D", "E"], "atoms_that_move_A": [["Al", 2.31], ["Cu", 1.0], ["Cu", 0.95], ["Cu", 0.89], ["Cu", 0.84]], "Al_at_the_top": {"height_A": -1.63, "neighbours_A": {"Cu": [2.22, 2.34, 2.42, 2.43, 2.44, 2.47, 2.58], "Ti": [2.81]}, "next_atom_beyond_those_A": 2.85, "Voronoi_volume_A3": 12.3, "Bader_charge_e": 1.56}, "top_over_its_two_ends_eV": {"r²SCAN": [0.71, 0.14]}, "top_over_the_lowest_form_eV": {"r²SCAN": 1.11}}], "lowest_route_along_[110]": {"highest_hop": 4, "migration_barrier_eV": {"r²SCAN": 1.11, "PBEsol": 1.18, "RPBE": 0.94}}, "lowest_route_along_[-110]": {"highest_hop": 4, "migration_barrier_eV": {"r²SCAN": 1.11, "PBEsol": 1.18, "RPBE": 0.94}}}], "result": {"in the perfect crystal": {"carried_in_r²SCAN_by": "Al in place of Cu, with one Cu vacancy", "activation_energy_eV": {"r²SCAN": 1.88, "PBEsol": 1.98, "RPBE": 1.64}}, "along [110]": {"carried_in_r²SCAN_by": "Al in place of Cu, with one Cu vacancy", "activation_energy_eV": {"r²SCAN": 1.29, "PBEsol": 1.37, "RPBE": 1.17}}, "along [-110]": {"carried_in_r²SCAN_by": "Al in place of Cu, with one Cu vacancy", "activation_energy_eV": {"r²SCAN": 1.29, "PBEsol": 1.37, "RPBE": 1.17}}, "segregation_energy_eV_negative_if_bound": {"r²SCAN": -0.21, "PBEsol": -0.22, "RPBE": -0.19}, "easiest_top_over_the_lowest_state_in_the_perfect_crystal_eV": {"r²SCAN": 1.08, "PBEsol": 1.15, "RPBE": 0.98}, "with_the_segregation_energy_counted": {"about": "That difference plus the segregation energy is the change in the activation energy of the flux of Al, while it's dilute and in equilibrium with the perfect crystal. A strongly bound one soon fills its sites, and then gains less."}, "log10_rates": {"about": "The common logarithm of (kT/h) exp(−E/kT), per second, with that activation energy as E. The prefactor is assumed, and entropies and correlation are left out, so it may be off by a few powers of ten.", "at_100_C": {"easiest direction": {"r²SCAN": -4.5, "PBEsol": -5.6, "RPBE": -2.9, "spread": 2.7}, "perfect crystal": {"r²SCAN": -12.5, "PBEsol": -13.9, "RPBE": -9.3, "spread": 4.6}}, "at_400_C": {"easiest direction": {"r²SCAN": 3.5, "PBEsol": 2.9, "RPBE": 4.4, "spread": 1.5}, "perfect crystal": {"r²SCAN": -0.9, "PBEsol": -1.7, "RPBE": 0.9, "spread": 2.6}}}}, "structures": {"of": "Al in place of Cu, with one Cu vacancy, at the interface, relaxed in r²SCAN", "cell_A": [[-7.5849, 5.0566, 0.0], [-5.0566, -7.5849, 0.0], [3.7924, -2.5283, 23.6599]], "interface_at_z_A": 11.83, "symbols": "Ti N Ti N Ti N Ti N Ti N Ti N Ti N Ti N Ti N Cu Cu Cu Cu Cu Cu Cu Cu Cu Cu Cu Cu Cu Ti N Ti N Ti N Ti N Ti N Ti N Ti N Ti N Ti N Ti N Ti N Ti N Ti N Ti N Ti N Ti N Ti N Ti N Ti N Ti N Ti N Ti N Ti N Ti N Ti N Ti N Ti N Cu Cu Cu Cu Cu Cu Cu Cu Cu Cu Cu Cu Cu Cu Cu Cu Cu Cu Cu Cu Cu Cu Cu Cu Cu Cu Cu Cu Cu Cu Cu Cu Cu Cu Cu Cu Cu Cu Cu Cu Cu Cu Cu Cu Cu Cu Cu Cu Cu Cu Cu Cu Cu Cu Cu Cu Cu Cu Cu Cu Cu Cu Cu Cu Cu Cu Cu Cu Cu Cu Cu Cu Cu Cu Cu Cu Cu Cu Cu Cu Cu Cu Cu Cu Cu Cu Cu Cu Cu Cu Al", "lowest_form_A": [[10.54, 2.14, 19.23], [12.64, 2.53, 19.19], [7.21, -2.96, 19.23], [9.26, -2.53, 19.24], [8.89, -0.43, 19.23], [10.96, -0.0, 19.24], [13.02, 0.43, 19.23], [10.11, -6.74, 19.23], [9.68, -4.68, 19.23], [11.78, -4.2, 19.31], [11.34, -2.1, 19.23], [13.5, -1.66, 19.32], [8.01, 3.84, 19.24], [10.11, 4.21, 19.23], [4.63, -1.31, 19.24], [6.72, -0.87, 19.32], [6.32, 1.26, 19.27], [8.45, 1.66, 19.31], [6.32, 1.26, 21.86], [13.81, -1.35, 21.41], [8.88, -1.25, 21.75], [8.76, 1.35, 21.41], [8.83, 3.83, 21.75], [11.39, -6.36, 21.75], [11.34, -1.28, 21.75], [11.37, 1.24, 21.68], [6.3, -3.79, 21.67], [6.41, -1.18, 21.41], [13.93, 1.26, 21.67], [8.85, -3.77, 21.68], [11.46, -3.88, 21.41], [4.27, 0.85, 12.95], [6.32, 1.25, 13.0], [5.9, 3.34, 13.01], [8.02, 3.78, 13.02], [2.54, -1.62, 12.98], [4.64, -1.28, 13.0], [6.74, -0.84, 13.01], [8.84, -0.44, 12.97], [8.38, 1.66, 12.98], [10.55, 2.1, 12.97], [10.13, 4.12, 13.01], [7.16, -2.95, 12.98], [9.28, -2.58, 12.98], [11.38, -2.13, 12.93], [10.94, 0.01, 12.94], [13.07, 0.4, 12.97], [12.63, 2.51, 12.99], [9.66, -4.65, 12.92], [6.32, 1.25, 15.11], [8.43, 1.67, 15.04], [8.01, 3.79, 15.06], [10.12, 4.2, 15.04], [4.64, -1.27, 15.06], [6.74, -0.85, 15.06], [8.86, -0.43, 15.06], [10.95, -0.02, 15.01], [10.53, 2.08, 15.08], [12.64, 2.52, 15.02], [7.16, -2.96, 15.06], [9.27, -2.54, 15.01], [11.38, -2.12, 15.06], [5.9, 3.36, 15.05], [13.06, 0.41, 15.06], [2.53, -1.69, 15.02], [9.7, -4.64, 15.06], [4.22, 0.84, 15.03], [8.42, 1.68, 17.18], [10.53, 2.1, 17.19], [10.12, 4.2, 17.16], [7.17, -2.95, 17.18], [6.74, -0.84, 17.18], [8.85, -0.43, 17.19], [10.95, 0.0, 17.16], [13.06, 0.41, 17.18], [12.64, 2.52, 17.15], [9.69, -4.64, 17.18], [9.28, -2.54, 17.15], [11.38, -2.11, 17.18], [13.48, -1.7, 17.18], [8.0, 3.79, 17.2], [10.11, -6.74, 17.16], [4.64, -1.27, 17.19], [11.81, -4.22, 17.18], [6.32, 1.26, 17.23], [7.58, 2.56, 23.44], [15.13, -0.02, 23.44], [10.09, 0.04, 23.45], [10.1, 2.51, 23.4], [5.09, -2.5, 23.44], [12.64, -5.07, 23.44], [12.66, -0.01, 23.41], [12.64, 2.53, 23.43], [7.56, -2.51, 23.4], [7.61, 0.01, 23.44], [10.12, -5.03, 23.4], [10.13, -2.55, 23.45], [12.61, -2.52, 23.44], [5.06, 6.34, 1.56], [7.57, -3.78, 1.56], [7.59, 3.8, 1.56], [2.52, -1.26, 1.56], [2.54, 1.28, 1.58], [10.11, -1.25, 1.57], [10.11, 3.81, 1.56], [5.05, -1.25, 1.56], [5.06, 1.27, 1.57], [5.05, 3.81, 1.58], [7.58, -1.26, 1.58], [7.58, 1.29, 1.58], [10.1, 1.27, 1.58], [6.32, 5.08, 3.36], [1.26, 0.02, 3.36], [8.85, 2.56, 3.38], [8.84, 5.08, 3.36], [3.78, 0.01, 3.37], [3.79, 2.55, 3.37], [11.37, 2.54, 3.37], [6.3, -2.51, 3.36], [6.31, 0.02, 3.38], [6.32, 2.55, 3.38], [8.84, -2.52, 3.37], [8.84, 0.02, 3.38], [11.38, 0.03, 3.37], [2.52, -1.24, 5.18], [2.52, 1.28, 5.17], [10.11, 3.84, 5.17], [5.02, -1.25, 5.18], [5.03, 1.28, 5.17], [5.06, 3.84, 5.16], [7.58, -3.77, 5.14], [7.56, -1.26, 5.14], [7.59, 1.29, 5.15], [7.58, 3.85, 5.16], [10.11, -1.24, 5.14], [10.12, 1.29, 5.18], [12.66, 1.29, 5.17], [3.75, 0.02, 7.0], [3.75, 2.6, 6.95], [6.29, -2.52, 7.0], [6.31, -0.0, 6.9], [6.31, 2.59, 6.9], [6.35, 5.11, 7.05], [8.8, -2.52, 6.94], [8.86, -0.03, 6.92], [8.85, 2.6, 6.91], [8.84, 5.09, 7.06], [11.42, 0.03, 6.96], [11.42, 2.61, 6.94], [8.86, -5.03, 7.0], [5.08, 1.4, 8.62], [5.01, 3.89, 8.86], [7.6, -1.33, 8.83], [7.57, 1.18, 8.61], [7.56, 3.67, 8.74], [10.04, -1.27, 8.76], [10.13, 1.39, 8.52], [10.0, 4.0, 9.18], [5.1, -1.15, 8.72], [12.71, 1.36, 8.83], [7.53, -3.77, 8.81], [10.04, -3.7, 8.75], [6.28, 2.47, 10.46], [13.35, 0.25, 10.97], [8.79, -0.6, 10.95], [8.88, 1.94, 10.42], [4.72, -1.71, 11.05], [3.9, 0.43, 10.37], [11.03, 0.18, 10.31], [11.38, 2.53, 10.58], [7.13, -2.7, 10.97], [6.42, 0.03, 10.45], [8.96, -4.76, 10.72], [11.35, -2.18, 10.88], [8.03, 4.1, 11.07], [2.62, -1.47, 9.27]], "top_of_the_easiest_route_A": [[10.54, 2.14, 19.23], [12.64, 2.53, 19.19], [7.21, -2.96, 19.23], [9.26, -2.53, 19.24], [8.89, -0.43, 19.23], [10.96, -0.0, 19.24], [13.02, 0.43, 19.23], [10.11, -6.74, 19.23], [9.68, -4.68, 19.23], [11.78, -4.2, 19.31], [11.34, -2.1, 19.23], [13.5, -1.66, 19.32], [8.01, 3.84, 19.24], [10.11, 4.21, 19.23], [4.63, -1.31, 19.24], [6.72, -0.87, 19.32], [6.32, 1.26, 19.27], [8.45, 1.66, 19.31], [6.32, 1.26, 21.86], [13.81, -1.35, 21.41], [8.88, -1.25, 21.75], [8.76, 1.35, 21.41], [8.83, 3.83, 21.75], [11.39, -6.36, 21.75], [11.34, -1.28, 21.75], [11.37, 1.24, 21.68], [6.3, -3.79, 21.67], [6.41, -1.18, 21.41], [13.93, 1.26, 21.67], [8.85, -3.77, 21.68], [11.46, -3.88, 21.41], [4.26, 0.92, 12.95], [6.34, 1.27, 13.0], [5.91, 3.35, 13.03], [8.01, 3.77, 12.99], [2.49, -1.6, 13.02], [4.63, -1.28, 12.97], [6.78, -0.82, 13.02], [8.85, -0.42, 12.97], [8.39, 1.66, 12.98], [10.56, 2.09, 12.94], [10.13, 4.09, 12.98], [7.17, -2.95, 12.99], [9.31, -2.56, 12.96], [11.39, -2.12, 13.01], [10.97, 0.0, 12.96], [13.08, 0.42, 13.0], [12.65, 2.52, 13.0], [9.68, -4.64, 12.97], [6.32, 1.26, 15.11], [8.43, 1.68, 15.05], [8.02, 3.79, 15.07], [10.12, 4.2, 15.03], [4.64, -1.27, 15.02], [6.75, -0.85, 15.06], [8.86, -0.43, 15.07], [10.96, -0.0, 15.02], [10.53, 2.09, 15.08], [12.64, 2.53, 15.03], [7.16, -2.95, 15.06], [9.28, -2.53, 15.02], [11.38, -2.11, 15.09], [5.9, 3.37, 15.06], [13.06, 0.42, 15.08], [2.53, -1.68, 15.04], [9.72, -4.62, 15.08], [4.22, 0.84, 15.04], [8.42, 1.68, 17.18], [10.53, 2.11, 17.19], [10.12, 4.2, 17.16], [7.17, -2.95, 17.18], [6.74, -0.84, 17.18], [8.85, -0.42, 17.19], [10.95, 0.01, 17.16], [13.06, 0.42, 17.19], [12.64, 2.53, 17.16], [9.7, -4.64, 17.19], [9.28, -2.54, 17.16], [11.38, -2.11, 17.2], [13.49, -1.69, 17.18], [8.0, 3.79, 17.19], [10.12, -6.74, 17.16], [4.64, -1.26, 17.19], [11.81, -4.22, 17.19], [6.32, 1.26, 17.23], [7.58, 2.55, 23.44], [15.13, -0.03, 23.43], [10.08, 0.03, 23.44], [10.09, 2.5, 23.39], [5.09, -2.51, 23.43], [12.64, -5.08, 23.43], [12.66, -0.02, 23.39], [12.63, 2.53, 23.42], [7.56, -2.51, 23.4], [7.6, 0.0, 23.43], [10.12, -5.03, 23.39], [10.13, -2.56, 23.44], [12.61, -2.54, 23.43], [5.06, 6.32, 1.55], [7.56, -3.8, 1.54], [7.58, 3.79, 1.54], [2.52, -1.27, 1.54], [2.53, 1.27, 1.56], [10.1, -1.27, 1.56], [10.1, 3.8, 1.53], [5.04, -1.26, 1.54], [5.05, 1.26, 1.56], [5.04, 3.8, 1.57], [7.58, -1.27, 1.56], [7.57, 1.28, 1.55], [10.09, 1.26, 1.56], [6.32, 5.06, 3.33], [1.25, 0.0, 3.33], [8.85, 2.55, 3.34], [8.84, 5.06, 3.32], [3.77, -0.02, 3.34], [3.78, 2.53, 3.36], [11.35, 2.53, 3.33], [6.29, -2.53, 3.33], [6.3, -0.0, 3.34], [6.31, 2.54, 3.35], [8.82, -2.54, 3.35], [8.83, 0.01, 3.35], [11.36, 0.01, 3.35], [2.52, -1.29, 5.13], [2.48, 1.24, 5.13], [10.09, 3.82, 5.18], [5.03, -1.3, 5.14], [5.04, 1.24, 5.11], [5.07, 3.82, 5.11], [7.51, -3.8, 5.12], [7.53, -1.28, 5.11], [7.58, 1.29, 5.1], [7.62, 3.82, 5.14], [10.08, -1.25, 5.11], [10.1, 1.31, 5.13], [12.64, 1.28, 5.1], [3.76, -0.07, 6.89], [3.77, 2.53, 6.8], [6.26, -2.53, 7.05], [6.32, -0.02, 6.86], [6.35, 2.56, 6.84], [6.38, 5.1, 6.96], [8.72, -2.56, 6.87], [8.8, 0.01, 6.84], [8.86, 2.57, 7.0], [8.84, 5.04, 7.12], [11.4, 0.08, 6.83], [11.35, 2.58, 6.99], [8.78, -5.11, 6.9], [5.08, 1.4, 8.52], [4.99, 3.89, 8.53], [7.58, -1.32, 8.93], [7.55, 1.14, 8.62], [7.44, 3.65, 8.8], [2.65, -1.47, 9.28], [10.06, -1.28, 8.41], [10.14, 1.21, 8.64], [10.01, 4.04, 9.31], [5.1, -1.07, 8.72], [12.7, 1.28, 8.8], [7.52, -3.82, 8.82], [10.06, -3.88, 8.48], [5.29, 2.77, 10.55], [13.29, 0.3, 10.99], [8.68, -0.32, 10.96], [8.78, 2.08, 10.37], [3.78, 0.66, 10.36], [11.08, -0.34, 10.3], [11.32, 2.24, 10.64], [7.02, -2.82, 11.0], [6.29, 0.45, 10.6], [8.89, -4.87, 10.61], [9.48, -2.52, 10.32], [7.97, 4.21, 11.06], [4.69, -1.51, 11.04]]}, "run_times": ["search for forms and paths on the learned potential PET-MAD, 25 runs (107 to 178 atoms): 2 to 5,005 s each on 8 vCPUs (AMD EPYC, Intel Xeon).", "search for forms and paths on the learned potential PET-MAD, 2 runs (176 to 178 atoms): 4,374 to 13,244 s each on 16 vCPUs (AMD EPYC, Intel Xeon).", "r²SCAN relaxations of forms, paths and saddles in the DFT code, 96 runs (176 to 178 atoms): 143 to 2,961 s each on 16 vCPUs (AMD EPYC, Intel Xeon).", "r²SCAN single point, with a search for lower electronic states, in the DFT code, 28 runs (107 to 178 atoms): 37 to 109 s each on one H100.", "PBEsol stresses of the perfect crystal, for its lattice, in the DFT code (1 atoms): 4 s on 16 vCPUs (AMD EPYC).", "PBEsol single point, with a search for lower electronic states, in the DFT code, 15 runs (107 to 178 atoms): 21 to 53 s each on one H100.", "RPBE stresses of the perfect crystal, for its lattice, in the DFT code (1 atoms): 5 s on 16 vCPUs (AMD EPYC).", "RPBE single point, with a search for lower electronic states, in the DFT code, 15 runs (107 to 178 atoms): 24 to 57 s each on one H100.", "r²SCAN single point, with a search for lower electronic states, in the DFT code (177 atoms): 82 s on one H200.", "PBEsol single point, with a search for lower electronic states, in the DFT code (177 atoms): 43 s on one H200.", "RPBE single point, with a search for lower electronic states, in the DFT code (177 atoms): 40 s on one H200.", "r²SCAN relaxations of forms, paths and saddles in the DFT code, 8 runs (107 to 108 atoms): 120 to 706 s each on 8 vCPUs (AMD EPYC, Intel Xeon)."]}